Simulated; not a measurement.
{"formula": "Ge(SO4)2", "space_group": "R3", "property": "effective masses", "method": {"name": "r²SCAN without spin–orbit coupling or phonons, as the bare bands' conductivity masses, averaged over each edge's carriers at 300 K", "program": "The DFT code and BoltzTraP2 26.3.1", "known_error": "We have no test on bands as narrow as its holes', whose masses depend strongly on the functional, and whose real carriers often hop as small polarons, while in our tests the electrons' masses of 12 semiconductors were 8% off HSE06's."}, "notes": ["A carrier's mass is the harmonic mean over directions.", "The distance to the next band is the least at one k-point, among the states within 0.1 eV of the edge.", "Coordinates of k are in the reciprocal axes of the conventional cell.", "The remaining notes are on the crystal's structure and ground state.", "The gap in r²SCAN is typically 20 to 30% too narrow, by our tests."], "values": {"electron_mass_mₑ": 0.67, "electron_masses_by_direction_mₑ": {"in the ab plane": 0.7, "along c": 0.62}, "electron_density_of_states_mass_mₑ": 0.66, "effective_density_of_conduction_states_at_300_K_per_cm3": 1.3e+19, "conduction_bottom_at": "Γ", "distance_to_the_next_conduction_band_eV": 1.58, "hole_mass_mₑ": 14, "hole_masses_by_direction_mₑ": {"in the ab plane": 16, "along c": 11}, "hole_density_of_states_mass_mₑ": 14, "effective_density_of_valence_states_at_300_K_per_cm3": 1.3e+21, "valence_top_at": "near k = (0, 0, 0.57)", "distance_to_the_next_valence_band_eV": 0.0}, "structure": {"cell": {"a": 7.937, "c": 21.949}, "sites": [["Ge", "3a", 0, 0, 0], ["Ge", "3a", 0, 0, 0.2032], ["Ge", "3a", 0, 0, 0.4934], ["S", "9b", 0.0089, 0.2853, 0.1001], ["S", "9b", 0.0434, 0.6689, 0.2652], ["O", "9b", 0.03, 0.1953, 0.4372], ["O", "9b", 0.0438, 0.8257, 0.5406], ["O", "9b", 0.0696, 0.2168, 0.1552], ["O", "9b", 0.0796, 0.5247, 0.4298], ["O", "9b", 0.0885, 0.2293, 0.0456], ["O", "9b", 0.1736, 0.7309, 0.9149], ["O", "9b", 0.1884, 0.7701, 0.3095], ["O", "9b", 0.197, 0.7471, 0.6156]], "relaxed_in": "r²SCAN", "starting_structure": "a guess, made by putting other elements into another crystal's structure, and relaxing or resizing it with learned potentials"}, "ground_state": {"method": "r²SCAN", "program": "dft", "energy_above_hull_meV_per_atom": 24, "magnetic_order": "none"}, "notes_on_the_results": {"notes": ["The remaining notes are on the crystal's structure and ground state.", "The crystal lies 24 meV per atom above another structure of this formula, one from our own calculations in space group P-3, whose strongest bonds, judged by their lengths, form layers."]}, "run_times": {"this_property": ["r²SCAN single point with band energies, 5 runs (33 atoms, 3×3×3 k-mesh): from 17 s (bands at 30 k-points) to 88 s (bands at 320 k-points) on 16 vCPUs, summing to 3.9 min.", "BoltzTraP2, band interpolation and Boltzmann transport (33 atoms, 10 bands, 158 irreducible k-points): 6 s on 4 vCPUs (AMD EPYC).", "Together these used 63 vCPU-minutes."]}}